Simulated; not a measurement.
{"property": "nucleation of a metal on a surface: a small cluster, flat against heaped", "metal": "Re", "atoms": 6, "substrate": "Ag(111)", "series": ["Re clusters on Ag(111), by the number of atoms", "Clusters of 6 atoms on Ag(111), by the metal", "Clusters of 6 Re atoms, by the substrate"], "slab": "The slab was cut from the bulk crystal, and its lowest 32 atoms are held. Its cell has 64 atoms.", "method": "Plane-wave PAW DFT, with a dipole correction, a 3×3 k-mesh and 0.15 eV of Gaussian smearing, from which the energies are extrapolated to none. r²SCAN+rVV10 (cutoff 450 eV) chose the structures. RPBE (420 eV) and PBEsol (420 eV) relaxed those again wherever they give a value, with no wider search. Each of these has its own lattice constant. In the DFT code each final energy had a search for lower electronic states with collinear spins, which doesn't try every magnetic order. There is no spin–orbit, zero-point or thermal term, and no vibrations were calculated. The free atom is in each method's lowest state, which needn't be the real atom's.", "search": "The learned potentials PET-MAD-S v1.6.0 and PET-OMat-S v1.0.0 (with D3) relaxed 200 random, grown and altered starts, and any that split or came within 4.3 Å of its periodic image was dropped. r²SCAN+rVV10 at 450 eV on a 2×2 k-mesh shifted off Γ began to relax 16 of their low structures, and went on with 4, of which 3 had the full settings. A potential also chose some of the relaxations' steps, but every structure here ends on DFT's own forces (at most 0.06 eV/Å, or 0.08 in the other relaxed methods).", "definitions": "A cluster is heaped if an atom sits on top of others, or stands over 1.2 Å above one and clearly further from the slab, so an upright one counts. Any other is called flat, and can be tilted, puckered or even three-dimensional. Either may be a saddle. One under which a bond of the slab has parted counts apart, as reacted. Reactions, alloying and defects weren't searched for. But for their difference, the energies are of the lower of flat and heaped, and a positive binding is a gain.", "known_errors": "This method missed our own marks against measurements. In r²SCAN+rVV10, dimers' binding on metals had a median error of 47% (0.09 eV; always guessing the measured median gives 34%), too strong in 6 of 14, with the right sign in 10 of 11 changes over 0.1 eV. Lone atoms' binding, nearly all on metals, had a median error of 26% (0.53 eV; always guessing the measured median gives 15%), too strong in 21 of 26, with the right sign in 48 of 62 changes over 0.1 eV. Whether the flat cluster of six is the lower gave the observed wetting in 50 of 59 pairs, and wrongly said 'wets' in 9 and 'does not wet' in 0, while guessing that metals alone are wetted gets 50. No nitride, silica or passivated face was among these. A search of twice the effort from another seed, on 25 random pairs of this sort, ended over 0.1 eV lower for 8 of 129 structures and as much higher for 1 (by at most 1.2 eV, or 11% of that one's binding against free atoms). It found 6 forms that the first hadn't, and missed 3. With a denser mesh (and a metal one layer thicker) or a wider sheet, the binding per atom of 12 clusters of four against free atoms moved by at most 0.09 eV (2%). Heaped less flat moved by at most 0.11 eV (10% of its mean size), but for one case whose new search missed the lowest heap, by 2.0 eV.", "doubts": ["Some of these results are doubtful; see the notes after them."], "energies_eV": {"heaped less flat, for the whole cluster (positive if flat is lower)": {"r²SCAN+rVV10": -1.14, "RPBE": -1.91, "PBEsol": -1.52}, "binding per atom, against lone adatoms": {"r²SCAN+rVV10": 2.98, "RPBE": 3.19, "PBEsol": 3.61}, "binding of the last atom, against a lone adatom": {"r²SCAN+rVV10": 4.23, "RPBE": 4.78, "PBEsol": 5.04}, "energy per atom over the bulk metal": {"r²SCAN+rVV10": 2.77, "RPBE": 2.41, "PBEsol": 2.7}, "binding per atom, against free atoms": {"r²SCAN+rVV10": 5.19, "RPBE": 4.63, "PBEsol": 6.09}, "binding against two clusters, of 4 and 2 atoms": {"r²SCAN+rVV10": 5.15, "RPBE": 5.67, "PBEsol": 5.73}, "binding against two clusters, of 3 and 3 atoms": {"r²SCAN+rVV10": 5.37, "RPBE": 6.02, "PBEsol": 6.06}}, "agreement_on_the_sign": {"heaped less flat, for the whole cluster (positive if flat is lower)": "all 3 methods agree", "binding per atom, against lone adatoms": "all 3 methods agree"}, "structures_in_r²SCAN+rVV10": {"surface_cell_ang": [[11.53, 0.0], [5.77, 9.99]], "flat": {"shape": "planar", "raised_atoms": 0, "distances_between_neighbours_ang": [2.25, 2.27, 2.35, 2.36, 2.38, 2.49, 2.5, 2.85, 2.86], "each_atom's_nearest_in_the_slab_ang": ["Ag 2.81, Ag 2.82, Ag 2.87", "Ag 2.74, Ag 2.79, Ag 3.05", "Ag 2.78, Ag 2.81, Ag 3.01", "Ag 2.78, Ag 2.82, Ag 3.14", "Ag 2.77, Ag 2.86, Ag 2.94", "Ag 2.78, Ag 2.88, Ag 3.02"], "heights_over_the_clean_slab's_highest_atom_but_H_ang": [2.21, 2.21, 2.12, 2.31, 2.26, 2.32], "largest_move_of_a_slab_atom_but_H_ang": 0.24, "bader_charge_e": 0.42, "atoms'_Hirshfeld_moments_muB": [1.2, 1.2, 0.0, 0.8, 1.5, -0.5], "moment_of_the_cell_muB": 4.4, "work_function_eV": 4.58, "binding_within_the_cluster_lifted_off_and_frozen_eV": 19.84, "binding_of_that_frozen_cluster_to_the_slab_eV": 10.18, "distance_to_its_periodic_image_ang": 6.4, "atoms_from_its_middle_ang": ["Re -1.59 1.97 -0.03", "Re 0.84 1.42 -0.03", "Re -0.35 -0.60 -0.12", "Re -2.65 -0.03 0.07", "Re 2.50 -0.45 0.03", "Re 1.25 -2.32 0.08"], "nearest_slab_atoms_ang": ["Ag -0.40 1.27 -2.47", "Ag 4.03 -1.20 -2.15", "Ag -1.87 -1.29 -2.34", "Ag 1.11 -1.20 -2.45", "Ag -3.32 1.37 -2.24", "Ag 2.60 1.35 -2.19", "Ag -1.84 3.82 -2.14", "Ag 2.53 -3.69 -2.10", "Ag -0.34 -3.67 -2.09", "Ag 1.03 3.72 -2.02", "Ag -4.65 -1.16 -2.06"]}, "heaped": {"shape": "three-dimensional", "raised_atoms": 3, "distances_between_neighbours_ang": [2.39, 2.4, 2.4, 2.44, 2.44, 2.44, 2.44, 2.44, 2.44, 2.45, 2.45, 2.45], "each_atom's_nearest_in_the_slab_ang": ["Ag 2.68, Ag 2.79, Ag 3.04, Ag 3.06", "Ag 2.68, Ag 2.79, Ag 3.04, Ag 3.06", "Ag 4.08", "Ag 4.07", "Ag 4.07", "Ag 2.68, Ag 2.79, Ag 3.04, Ag 3.06"], "heights_over_the_clean_slab's_highest_atom_but_H_ang": [2.07, 2.07, 4.08, 4.07, 4.07, 2.07], "largest_move_of_a_slab_atom_but_H_ang": 0.34, "bader_charge_e": 0.55, "atoms'_Hirshfeld_moments_muB": [0.0, 0.0, 0.5, 0.1, 0.1, -0.1], "moment_of_the_cell_muB": 0.5, "work_function_eV": 3.81, "binding_within_the_cluster_lifted_off_and_frozen_eV": 23.7, "binding_of_that_frozen_cluster_to_the_slab_eV": 7.46, "distance_to_its_periodic_image_ang": 9.0, "atoms_from_its_middle_ang": ["Re 0.70 -1.23 -1.00", "Re 0.72 1.22 -1.00", "Re 1.39 -0.01 1.00", "Re -0.71 -1.19 1.00", "Re -0.68 1.20 1.00", "Re -1.42 0.01 -1.00"], "nearest_slab_atoms_ang": ["Ag 1.52 -2.62 -3.14", "Ag -3.03 -0.01 -3.14", "Ag 1.51 2.63 -3.14", "Ag 0.00 0.00 -3.41", "Ag 2.83 0.00 -2.81", "Ag -1.42 2.45 -2.81", "Ag -1.42 -2.45 -2.81"]}}, "lone_adatom": {"binding_against_the_free_atom_eV": {"r²SCAN+rVV10": 2.22, "RPBE": 1.44, "PBEsol": 2.47}, "in_r²SCAN+rVV10": {"each_atom's_nearest_in_the_slab_ang": ["Ag 2.71, Ag 2.72, Ag 2.72"], "heights_over_the_clean_slab's_highest_atom_but_H_ang": [2.08], "largest_move_of_a_slab_atom_but_H_ang": 0.07, "bader_charge_e": 0.22, "atoms'_Hirshfeld_moments_muB": [4.4], "moment_of_the_cell_muB": 4.7, "work_function_eV": 4.19}}, "free_atom's_unpaired_electrons": {"r²SCAN+rVV10": 5.0, "RPBE": 5.0, "PBEsol": 5.0}, "bulk_metal_cohesive_energy_eV": {"r²SCAN+rVV10": 7.96, "RPBE": 7.04, "PBEsol": 8.79}, "clean_slab_in_r²SCAN+rVV10": {"work_function_eV": 4.53}, "other_runs": "Those of the lone adatom, the clean slab and the other references are in this pair's record of two atoms, and each smaller cluster's in its own.", "notes_on_the_results": {"doubts": ["With 5 Re a reacted structure lies lower in r²SCAN+rVV10, so the intact ones that the energies use are only metastable."]}, "run_times": ["search for a cluster's structures on the learned potential PET-MAD-S v1.6.0 (70 atoms): 778 s on 8 vCPUs (AMD EPYC).", "search for a cluster's structures on the learned potential PET-OMat-S v1.0.0 (70 atoms): 298 s on 8 vCPUs (AMD EPYC).", "r²SCAN+rVV10 points of a first look at a cluster (first steps chosen on PET-MAD-S v1.6.0, corrected to them), in the DFT code, 10 runs (70 atoms): 25 to 37 s each on one H100.", "r²SCAN+rVV10 points of a first look at a cluster (first steps chosen on PET-OMat-S v1.0.0, corrected to them), in the DFT code, 6 runs (70 atoms): 20 to 37 s each on one H100.", "r²SCAN+rVV10 points that relax a cluster (first steps chosen on PET-MAD-S v1.6.0, corrected to them), in the DFT code, 3 runs (70 atoms): 27 to 55 s each on one H100.", "r²SCAN+rVV10 points that relax a cluster (first steps chosen on PET-OMat-S v1.0.0, corrected to them), in the DFT code (70 atoms): 28 s on one H100.", "r²SCAN+rVV10 points that relax a cluster, with the search for lower states (first steps chosen on PET-MAD-S v1.6.0, corrected to them), in the DFT code, 2 runs (70 atoms): 85 to 139 s each on one H100.", "r²SCAN+rVV10 points that relax a cluster, with the search for lower states (first steps chosen on PET-OMat-S v1.0.0, corrected to them), in the DFT code (70 atoms): 52 s on one H100.", "RPBE points that relax a cluster, with the search for lower states (first steps chosen on PET-MAD-S v1.6.0, corrected to them), in the DFT code (70 atoms): 90 s on one H100.", "PBEsol points that relax a cluster, with the search for lower states (first steps chosen on PET-MAD-S v1.6.0, corrected to them), in the DFT code (70 atoms): 55 s on one H100.", "r²SCAN+rVV10 single points of a cluster lifted off its slab, with the search for lower states, in the DFT code, 2 runs (6 atoms): 17 to 31 s each on one H100.", "RPBE points that relax a cluster, with the search for lower states (first steps chosen on PET-OMat-S v1.0.0, corrected to them), in the DFT code (70 atoms): 41 s on one H100.", "PBEsol points that relax a cluster, with the search for lower states (first steps chosen on PET-OMat-S v1.0.0, corrected to them), in the DFT code (70 atoms): 35 s on one H100."]}